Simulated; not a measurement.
{"material": "R-3m GeSb₂Te₄(0001) on Pnma Tl₂BeF₄(100)", "family": "junctions of semiconductors and insulators", "design": {"substrate": "Tl2BeF4", "film": "GeSb2Te4", "fit": 1}, "method": "One abrupt interface between two stoichiometric slabs in vacuum, at 0 K, with the film strained to the substrate. Indices are on the axes of each space group's standard setting. Each crystal was relaxed beforehand in r²SCAN+rVV10 in VASP. The learned potential PET-MAD ranked its faces and endings, and with D3 chose the arrangement, and but for magnetic metals and some other magnets set the film's thinning and inner displacements and each slab's far face, which DFT holds as they are. r²SCAN+rVV10 in our DFT code (PAW, 480 eV, dipole correction) relaxed up to 6 Å on each side of the interface, and the same atoms of each slab alone, for up to three pairs of endings. The values are those of the pair with the highest work of separation less the cost of its two cuts, which is the potential's less what the bare slabs gain in DFT. Band edges are those of the unstrained bulk crystals in HSE06, plus any spin–orbit shift, lined up by the atoms' potentials in each slab's middle, and followed to the interface along any field there. The spin–orbit shifts of Tl₂BeF₄ and GeSb₂Te₄ are HSE06's own, on that build. They're how far the whole zone's edges move, against the mean potential, when the coupling is turned on.", "check_against_measurements": {"summary": "The valence offsets were compared with published measurements on 103 pairs, whatever face was measured, and the conduction offsets on 40, many of them derived from measured gaps. They were 0.91 and 0.93 eV off (root mean square). Half of the valence offsets were within 0.38 eV, but 19 missed by over 1 eV, and the worst by 3.9 eV. Sorted afterwards, those with a face that is said to be made neutral by a partly filled plane, or with a warning of a field, did no better than predicting no change, and those with a gap of over 6 eV were about 1.2 eV off. The work and the dipole are unchecked. About a fifth of the library was added after this comparison: most of its magnets, ordered alloys and semimetals, every crystal of over 24 atoms, and those with Pr, Nd or a noble gas.", "properties": {"valence offset": {"bar": "missed, with a mean error in a change of 0.92 eV, against a bar of 0.35 and 1.76 for predicting no change", "least_change_taken_as_resolved": "0.95 eV"}, "conduction offset": {"bar": "missed, with a mean error in a change of 0.70 eV, against a bar of 0.35 and 1.42 for predicting no change", "least_change_taken_as_resolved": "0.95 eV"}}}, "known_limit": "Our DFT code often warns that a k-mesh, which is shifted off Γ, lacks the crystal's symmetry. For 107 bulk crystals with that warning, the HSE06 gaps were within 0.1 eV of VASP's. Its effect on the slabs is untested.", "warnings": ["Only those faces of Tl₂BeF₄ that have small cells were tried, so it may have one of lower energy.", "GeSb₂Te₄ is a small ordered cell, which stands for a crystal whose mixed atoms are usually disordered. Its gap and band edges may differ from a random one's by a few tenths of an eV.", "Nothing tests how far the two crystals would react in time, or whether this interface could be grown. Other faces, endings or oxygen contents can give very different values."], "caution": "Some of these results are doubtful; see the notes after them.", "substrate": {"formula": "Tl2BeF4", "space_group": "Pnma", "lattice_lengths_A": [7.598, 5.732, 10.187], "face": "(100)", "cells_in_the_ending": 1, "outer_planes_before_relaxing": "Tl, F at 0.4 Å, TlF₃ at 1.5 Å, Be₂ at 2.0 Å (the cut goes through a plane of Tl₂F, and leaves it partly filled, with Tl)", "on_the_relaxed_bare_face": "each element's outermost atom lies at a depth of 0.0 Å for Tl, 0.6 Å for F and 1.9 Å for Be", "hse06_gap_eV": 5.01, "r2scan_rvv10_gap_without_spin_orbit_coupling_eV": 4.61, "spin_orbit_coupling_included": true, "bare_ionisation_energy_eV": 7.07, "bare_electron_affinity_eV": 2.06}, "film": {"formula": "GeSb2Te4", "space_group": "R-3m", "lattice_lengths_A": [4.26, 4.26, 41.25], "face": "(0001)", "cells_in_the_ending": 1, "outer_planes_before_relaxing": "Te, Sb at 1.7 Å", "on_the_relaxed_bare_face": "each element's outermost atom lies at a depth of 0.0 Å for Te, 1.6 Å for Sb and 5.2 Å for Ge", "note": "The lattice lengths are the unstrained crystal's, and the bare levels the strained film's.", "hse06_gap_eV": 0.12, "r2scan_rvv10_gap_without_spin_orbit_coupling_eV": 0.31, "spin_orbit_coupling_included": true, "bare_ionisation_energy_eV": 4.69, "bare_electron_affinity_eV": 4.56}, "fit": "7 cells of GeSb₂Te₄(0001) on 2 of Tl₂BeF₄(100), with [5-4-10] along [010], in 116.8 Å² and 238 atoms; the film is strained by +4.4% and +1.7% in the plane and −3.6% along its normal", "values": {"valence_offset_eV": 2.43, "conduction_offset_eV": -2.46, "work_of_separation_J_per_m2": 0.19, "shortest_distance_across_A": 3.14, "interface_dipole_eV": 0.04, "alignment": "straddling (type I), with the lower conduction edge in GeSb₂Te₄ and the higher valence edge in GeSb₂Te₄"}, "standard_errors": {}, "definitions": {"valence_offset_eV": "The film's valence edge less the substrate's.", "conduction_offset_eV": "The film's conduction edge less the substrate's.", "work_of_separation_J_per_m2": "The energy to part the interface into two relaxed slabs, with the film still strained.", "shortest_distance_across_A": "The shortest distance between an atom of the substrate and one of the film.", "interface_dipole_eV": "How far joining raises the film's levels against the substrate's, from where a common vacuum level puts them."}, "search": ["the learned potential PET-MAD, with D3's dispersion, relaxed 32 placings, and has a work of separation of 0.20 J/m² for this one", "Tl₂BeF₄ ends, before relaxing and in one cell of its face, in Tl, F at 0.4 Å, TlF₃ at 1.5 Å, Be₂ at 2.0 Å (the cut goes through a plane of Tl₂F, and leaves it partly filled, with Tl)", "GeSb₂Te₄ ends, before relaxing and in one cell of its face, in Te, Sb at 1.7 Å"], "other_endings": [], "bonding": "shortest distance across 3.14 Å (Te–F, the film's atom first); contacts within 1.17 times their covalent radii and 0.7 Å of both atoms' shortest: none", "structure": {"cell_A": [[-11.463, 0.0, 0.0], [-5.732, -10.187, 0.0], [0.0, 0.0, 60.48]], "symbols": "Tl F Tl F F F Be Be F F F Tl F Tl Tl F Tl F F F Be Be F F F Tl F Tl Tl F Tl F F F Be Be F F F Tl F Tl Tl F Tl F F F Be Be F F F Tl F Tl Tl F Tl F F F Be Be F F F Tl F Tl Tl F Tl F F F Be Be F F F Tl F Tl Tl F Tl F F F Be Be F F F Tl F Tl Tl F Tl F F F Be Be F F F Tl F Tl Tl F Tl F F F Be Be F F F Tl F Tl Tl F Tl F F F Be Be F F F Tl F Tl Te Sb Te Ge Te Sb Te Te Sb Te Ge Te Sb Te Te Sb Te Ge Te Sb Te Te Sb Te Ge Te Sb Te Te Sb Te Ge Te Sb Te Te Sb Te Ge Te Sb Te Te Sb Te Ge Te Sb Te Te Sb Te Ge Te Sb Te Te Sb Te Ge Te Sb Te Te Sb Te Ge Te Sb Te Te Sb Te Ge Te Sb Te Te Sb Te Ge Te Sb Te Te Sb Te Ge Te Sb Te Te Sb Te Ge Te Sb Te", "substrate_atoms": 140, "positions_from_the_learned_potential_A": [[-7.23, -7.18, 7.37], [-7.17, -3.84, 7.96], [-7.18, -1.3, 8.74], [-11.18, -8.3, 8.71], [-8.65, -8.77, 8.72], [-10.32, -0.52, 8.92], [-7.19, -4.31, 9.4], [-10.05, -9.22, 9.28], [-7.21, -5.89, 9.5], [-5.93, -3.79, 10.17], [-8.43, -3.77, 10.16], [-10.06, -5.91, 10.26], [-10.02, -9.07, 10.84], [-7.16, -8.31, 11.19], [-10.04, -1.86, 11.32], [-7.16, -0.93, 11.67], [-7.17, -4.12, 12.72], [-11.3, -6.6, 12.8], [-8.76, -6.61, 12.8], [-10.03, -4.44, 12.89], [-7.16, -0.83, 13.22], [-10.03, -5.92, 13.39], [-7.16, -9.53, 13.72], [-5.89, -1.51, 13.8], [-8.44, -1.51, 13.8], [-10.03, -9.26, 13.95], [-10.03, -6.01, 14.93], [-7.16, -7.04, 15.1], [-10.03, -3.15, 15.3], [-7.16, -4.17, 15.47], [-7.16, -0.93, 16.46], [-11.3, -8.68, 16.6], [-8.76, -8.68, 16.6], [-10.03, -0.65, 16.69], [-7.16, -4.26, 17.02], [-10.03, -9.36, 17.19], [-7.16, -5.75, 17.52], [-5.89, -3.59, 17.6], [-8.44, -3.59, 17.6], [-10.03, -6.02, 17.75], [-10.03, -9.27, 18.73], [-7.16, -8.24, 18.9], [-10.03, -1.94, 19.1], [-7.16, -0.92, 19.27], [-7.16, -4.17, 20.26], [-11.3, -6.6, 20.4], [-8.76, -6.6, 20.4], [-10.03, -4.44, 20.48], [-7.16, -0.83, 20.82], [-10.04, -5.93, 20.99], [-7.17, -9.53, 21.29], [-5.9, -1.53, 21.39], [-8.43, -1.51, 21.39], [-10.08, -9.18, 21.55], [-10.02, -6.01, 22.52], [-7.16, -6.85, 22.88], [-10.01, -3.27, 23.01], [-7.16, -3.98, 23.37], [-7.2, -0.78, 24.07], [-11.32, -8.65, 24.47], [-8.84, -8.61, 24.04], [-10.12, -0.7, 24.36], [-7.16, -4.09, 24.93], [-9.98, -9.36, 24.79], [-7.41, -5.58, 25.33], [-5.76, -3.66, 25.46], [-8.28, -3.17, 25.49], [-9.83, -6.5, 25.87], [-9.67, -9.39, 26.28], [-10.46, -2.17, 26.6], [-12.96, -7.18, 7.37], [-12.9, -3.84, 7.96], [-1.45, -1.3, 8.74], [-5.45, -8.3, 8.71], [-14.38, -8.77, 8.72], [-4.58, -0.52, 8.92], [-12.92, -4.31, 9.4], [-15.78, -9.22, 9.28], [-12.94, -5.89, 9.5], [-11.66, -3.79, 10.17], [-2.7, -3.77, 10.16], [-4.32, -5.91, 10.26], [-15.75, -9.07, 10.84], [-12.9, -8.31, 11.19], [-4.31, -1.86, 11.32], [-1.43, -0.93, 11.67], [-12.9, -4.12, 12.72], [-5.56, -6.6, 12.8], [-14.49, -6.61, 12.8], [-4.3, -4.44, 12.89], [-1.43, -0.83, 13.22], [-4.3, -5.92, 13.39], [-12.9, -9.53, 13.72], [-11.62, -1.51, 13.8], [-2.7, -1.51, 13.8], [-15.76, -9.26, 13.95], [-4.3, -6.01, 14.93], [-12.9, -7.04, 15.1], [-4.3, -3.15, 15.3], [-12.9, -4.17, 15.47], [-1.43, -0.93, 16.46], [-5.57, -8.68, 16.6], [-14.49, -8.68, 16.6], [-4.3, -0.65, 16.69], [-12.9, -4.26, 17.02], [-15.76, -9.36, 17.19], [-12.9, -5.75, 17.52], [-11.62, -3.59, 17.6], [-2.7, -3.59, 17.6], [-4.3, -6.02, 17.75], [-15.76, -9.27, 18.73], [-12.9, -8.24, 18.9], [-4.3, -1.94, 19.1], [-1.43, -0.92, 19.27], [-12.9, -4.17, 20.26], [-5.57, -6.6, 20.4], [-14.49, -6.6, 20.4], [-4.3, -4.44, 20.48], [-1.43, -0.83, 20.82], [-4.3, -5.93, 20.98], [-12.9, -9.53, 21.31], [-11.62, -1.5, 21.39], [-2.7, -1.51, 21.38], [-15.75, -9.19, 21.61], [-4.3, -6.03, 22.51], [-12.97, -6.87, 23.11], [-4.26, -3.27, 23.04], [-12.85, -3.84, 23.32], [-1.45, -0.65, 23.89], [-5.55, -8.63, 24.26], [-14.51, -8.76, 24.29], [-4.32, -0.64, 24.24], [-12.86, -4.09, 24.86], [-15.8, -9.4, 24.88], [-13.8, -5.28, 25.16], [-11.39, -4.4, 25.3], [-1.85, -2.79, 25.6], [-4.66, -6.38, 26.05], [-15.85, -9.38, 26.4], [-4.09, -1.88, 26.68], [-8.08, -9.83, 53.11], [-1.55, -2.04, 51.48], [-4.03, -1.56, 49.51], [-8.16, -9.77, 47.88], [-1.6, -2.03, 46.22], [-11.44, -0.06, 44.28], [-8.17, -9.78, 42.64], [-1.58, -2.04, 39.86], [-4.05, -1.54, 38.22], [-8.15, -9.79, 36.28], [-1.61, -2.01, 34.62], [-11.45, -0.08, 32.98], [-8.22, -9.74, 31.03], [-1.65, -1.96, 29.42], [-7.26, -5.47, 53.11], [-6.47, -7.86, 51.48], [-8.94, -7.38, 49.51], [-7.34, -5.4, 47.88], [-6.51, -7.85, 46.22], [-4.89, -5.88, 44.28], [-7.35, -5.41, 42.64], [-6.49, -7.86, 39.86], [-8.96, -7.36, 38.22], [-7.33, -5.43, 36.28], [-6.52, -7.83, 34.62], [-4.9, -5.88, 32.98], [-7.39, -5.43, 31.03], [-6.59, -7.8, 29.36], [-15.45, -8.38, 53.11], [-8.92, -0.59, 51.48], [-11.4, -0.11, 49.51], [-15.53, -8.31, 47.88], [-8.97, -0.57, 46.22], [-13.08, -8.79, 44.28], [-15.54, -8.32, 42.64], [-8.95, -0.58, 39.86], [-11.42, -0.08, 38.22], [-15.52, -8.34, 36.28], [-8.98, -0.55, 34.62], [-13.09, -8.8, 32.98], [-15.58, -8.24, 31.02], [-8.98, -0.48, 29.42], [-3.17, -4.01, 53.11], [-13.84, -6.41, 51.48], [-4.85, -5.93, 49.51], [-3.24, -3.95, 47.88], [-13.88, -6.39, 46.22], [-12.26, -4.43, 44.28], [-3.26, -3.96, 42.64], [-13.86, -6.41, 39.86], [-4.87, -5.9, 38.22], [-3.23, -3.97, 36.28], [-13.89, -6.37, 34.62], [-12.26, -4.43, 32.98], [-3.3, -3.93, 31.02], [-13.95, -6.34, 29.36], [-11.36, -6.92, 53.11], [-10.56, -9.32, 51.48], [-13.04, -8.84, 49.51], [-11.43, -6.86, 47.88], [-10.61, -9.3, 46.22], [-8.98, -7.34, 44.28], [-11.44, -6.87, 42.64], [-10.58, -9.32, 39.86], [-13.06, -8.82, 38.22], [-11.42, -6.88, 36.28], [-10.61, -9.28, 34.62], [-9.02, -7.34, 32.99], [-11.48, -6.82, 31.04], [-10.69, -9.26, 29.39], [-10.54, -2.56, 53.11], [-9.74, -4.95, 51.48], [-12.22, -4.47, 49.51], [-10.61, -2.49, 47.88], [-9.79, -4.94, 46.22], [-8.17, -2.97, 44.28], [-10.63, -2.5, 42.64], [-9.77, -4.95, 39.86], [-12.24, -4.45, 38.22], [-10.6, -2.52, 36.28], [-9.8, -4.92, 34.62], [-8.18, -2.98, 33.0], [-10.6, -2.43, 31.06], [-9.84, -4.9, 29.38], [-6.44, -1.1, 53.11], [-5.65, -3.5, 51.48], [-8.12, -3.02, 49.51], [-6.52, -1.04, 47.88], [-5.7, -3.48, 46.22], [-4.07, -1.52, 44.28], [-6.53, -1.05, 42.64], [-5.67, -3.5, 39.86], [-8.14, -2.99, 38.22], [-6.51, -1.06, 36.28], [-5.7, -3.46, 34.62], [-4.07, -1.52, 33.0], [-6.55, -0.98, 31.05], [-5.8, -3.49, 29.42]], "relaxed_positions_A": [[-7.23, -7.18, 7.37], [-7.17, -3.84, 7.96], [-7.18, -1.3, 8.74], [-11.18, -8.3, 8.71], [-8.65, -8.77, 8.72], [-10.32, -0.52, 8.92], [-7.19, -4.31, 9.4], [-10.05, -9.22, 9.28], [-7.21, -5.89, 9.5], [-5.93, -3.79, 10.17], [-8.43, -3.77, 10.16], [-10.06, -5.91, 10.26], [-10.02, -9.07, 10.84], [-7.16, -8.31, 11.19], [-10.04, -1.86, 11.32], [-7.16, -0.93, 11.67], [-7.17, -4.12, 12.72], [-11.3, -6.6, 12.8], [-8.76, -6.61, 12.8], [-10.03, -4.44, 12.89], [-7.16, -0.83, 13.22], [-10.03, -5.92, 13.39], [-7.16, -9.53, 13.72], [-5.89, -1.51, 13.8], [-8.44, -1.51, 13.8], [-10.03, -9.26, 13.95], [-10.03, -6.01, 14.93], [-7.16, -7.04, 15.1], [-10.03, -3.15, 15.3], [-7.16, -4.17, 15.47], [-7.16, -0.93, 16.46], [-11.3, -8.68, 16.6], [-8.76, -8.68, 16.6], [-10.03, -0.65, 16.69], [-7.16, -4.26, 17.02], [-10.03, -9.36, 17.19], [-7.16, -5.75, 17.52], [-5.89, -3.59, 17.6], [-8.44, -3.59, 17.6], [-10.03, -6.02, 17.75], [-10.03, -9.27, 18.73], [-7.16, -8.24, 18.9], [-10.03, -1.94, 19.1], [-7.16, -0.92, 19.27], [-7.16, -4.17, 20.26], [-11.3, -6.6, 20.4], [-8.76, -6.6, 20.4], [-10.03, -4.44, 20.48], [-7.16, -0.83, 20.82], [-10.04, -5.93, 20.98], [-7.16, -9.53, 21.32], [-5.91, -1.52, 21.4], [-8.44, -1.5, 21.4], [-10.08, -9.2, 21.48], [-10.01, -6.01, 22.53], [-7.15, -6.89, 22.75], [-10.01, -3.22, 22.91], [-7.18, -3.98, 23.23], [-7.2, -0.75, 23.93], [-11.31, -8.72, 24.27], [-8.82, -8.67, 23.93], [-10.03, -0.69, 24.26], [-7.16, -4.09, 24.79], [-9.99, -9.4, 24.67], [-7.39, -5.59, 25.18], [-5.76, -3.65, 25.31], [-8.3, -3.2, 25.38], [-9.86, -6.43, 25.42], [-9.71, -9.42, 26.16], [-10.42, -2.17, 26.37], [-12.96, -7.18, 7.37], [-12.9, -3.84, 7.96], [-1.45, -1.3, 8.74], [-5.45, -8.3, 8.71], [-14.38, -8.77, 8.72], [-4.58, -0.52, 8.92], [-12.92, -4.31, 9.4], [-15.78, -9.22, 9.28], [-12.94, -5.89, 9.5], [-11.66, -3.79, 10.17], [-2.7, -3.77, 10.16], [-4.32, -5.91, 10.26], [-15.75, -9.07, 10.84], [-12.9, -8.31, 11.19], [-4.31, -1.86, 11.32], [-1.43, -0.93, 11.67], [-12.9, -4.12, 12.72], [-5.56, -6.6, 12.8], [-14.49, -6.61, 12.8], [-4.3, -4.44, 12.89], [-1.43, -0.83, 13.22], [-4.3, -5.92, 13.39], [-12.9, -9.53, 13.72], [-11.62, -1.51, 13.8], [-2.7, -1.51, 13.8], [-15.76, -9.26, 13.95], [-4.3, -6.01, 14.93], [-12.9, -7.04, 15.1], [-4.3, -3.15, 15.3], [-12.9, -4.17, 15.47], [-1.43, -0.93, 16.46], [-5.57, -8.68, 16.6], [-14.49, -8.68, 16.6], [-4.3, -0.65, 16.69], [-12.9, -4.26, 17.02], [-15.76, -9.36, 17.19], [-12.9, -5.75, 17.52], [-11.62, -3.59, 17.6], [-2.7, -3.59, 17.6], [-4.3, -6.02, 17.75], [-15.76, -9.27, 18.73], [-12.9, -8.24, 18.9], [-4.3, -1.94, 19.1], [-1.43, -0.92, 19.27], [-12.9, -4.17, 20.26], [-5.57, -6.6, 20.4], [-14.49, -6.6, 20.4], [-4.3, -4.44, 20.48], [-1.43, -0.83, 20.82], [-4.3, -5.93, 20.98], [-12.9, -9.54, 21.34], [-11.62, -1.49, 21.4], [-2.7, -1.5, 21.41], [-15.75, -9.21, 21.53], [-4.3, -6.03, 22.52], [-12.97, -6.92, 22.94], [-4.26, -3.22, 22.94], [-12.89, -3.92, 23.18], [-1.43, -0.65, 23.86], [-5.5, -8.65, 24.11], [-14.46, -8.72, 24.24], [-4.3, -0.7, 24.15], [-12.92, -4.14, 24.73], [-15.76, -9.39, 24.79], [-13.72, -5.42, 25.05], [-11.44, -4.27, 25.22], [-2.09, -2.89, 25.42], [-4.63, -6.38, 25.53], [-15.88, -9.36, 26.29], [-4.16, -1.89, 26.48], [-8.1, -9.83, 52.85], [-1.57, -2.04, 51.22], [-4.05, -1.56, 49.25], [-8.18, -9.76, 47.62], [-1.62, -2.03, 45.96], [-11.46, -0.06, 44.02], [-8.19, -9.77, 42.38], [-1.6, -2.04, 39.6], [-4.07, -1.54, 37.96], [-8.16, -9.79, 36.02], [-1.63, -2.0, 34.37], [-11.47, -0.08, 32.72], [-8.23, -9.73, 30.76], [-1.65, -1.98, 29.14], [-7.28, -5.46, 52.85], [-6.48, -7.86, 51.22], [-8.96, -7.38, 49.25], [-7.36, -5.4, 47.62], [-6.53, -7.85, 45.96], [-4.91, -5.88, 44.02], [-7.37, -5.41, 42.38], [-6.51, -7.86, 39.6], [-8.98, -7.36, 37.96], [-7.35, -5.42, 36.02], [-6.54, -7.82, 34.37], [-4.91, -5.9, 32.72], [-7.4, -5.41, 30.75], [-6.6, -7.8, 29.08], [-15.47, -8.37, 52.85], [-8.94, -0.58, 51.22], [-11.42, -0.1, 49.25], [-15.55, -8.31, 47.62], [-8.99, -0.57, 45.96], [-13.1, -8.79, 44.02], [-15.56, -8.32, 42.38], [-8.97, -0.58, 39.6], [-11.44, -0.08, 37.96], [-15.53, -8.33, 36.02], [-8.99, -0.55, 34.37], [-13.11, -8.81, 32.73], [-15.59, -8.23, 30.72], [-9.0, -0.5, 29.15], [-3.19, -4.01, 52.85], [-13.85, -6.41, 51.22], [-4.87, -5.92, 49.25], [-3.26, -3.94, 47.62], [-13.9, -6.39, 45.96], [-12.28, -4.43, 44.02], [-3.27, -3.95, 42.38], [-13.88, -6.4, 39.6], [-4.89, -5.9, 37.96], [-3.25, -3.97, 36.02], [-13.91, -6.37, 34.37], [-12.29, -4.43, 32.73], [-3.31, -3.92, 30.76], [-13.96, -6.35, 29.09], [-11.37, -6.92, 52.85], [-10.58, -9.32, 51.22], [-13.05, -8.84, 49.25], [-11.45, -6.85, 47.62], [-10.63, -9.3, 45.96], [-9.0, -7.34, 44.02], [-11.46, -6.86, 42.38], [-10.6, -9.31, 39.6], [-13.08, -8.81, 37.96], [-11.44, -6.88, 36.02], [-10.63, -9.28, 34.37], [-9.03, -7.38, 32.74], [-11.49, -6.84, 30.76], [-10.71, -9.26, 29.13], [-10.56, -2.55, 52.85], [-9.76, -4.95, 51.22], [-12.24, -4.47, 49.25], [-10.63, -2.49, 47.62], [-9.81, -4.94, 45.96], [-8.18, -2.97, 44.02], [-10.64, -2.5, 42.38], [-9.78, -4.95, 39.6], [-12.26, -4.45, 37.96], [-10.62, -2.51, 36.02], [-9.81, -4.91, 34.37], [-8.2, -2.99, 32.75], [-10.64, -2.43, 30.81], [-9.86, -4.92, 29.12], [-6.46, -1.1, 52.85], [-5.67, -3.5, 51.22], [-8.14, -3.01, 49.25], [-6.54, -1.03, 47.62], [-5.71, -3.48, 45.96], [-4.09, -1.52, 44.02], [-6.55, -1.04, 42.38], [-5.69, -3.49, 39.6], [-8.16, -2.99, 37.96], [-6.53, -1.06, 36.02], [-5.72, -3.46, 34.37], [-4.08, -1.54, 32.73], [-6.58, -0.97, 30.8], [-5.82, -3.5, 29.15]], "largest_force_eV_per_A": 0.067}, "notes_on_the_results": {"warnings": ["Tl₂BeF₄'s bare levels, and so the dipole, are those of its partly filled plane, and may be far from a real surface's. So may the line-up, where the crystals hardly bond.", "Spin–orbit coupling may close or invert GeSb₂Te₄'s gap, so its edges may be out by a few tenths of an eV.", "The comparison with measurements had no search of the whole zone, and took every spin–orbit shift from r²SCAN, so it doesn't test how the edges of Tl₂BeF₄ and GeSb₂Te₄ are found here."]}, "run_times": ["structure search with the learned potential PET-MAD and D3 (238 atoms): 826 s on 16 vCPUs (AMD EPYC).", "r²SCAN+rVV10 potentials and edges of a bulk crystal in our DFT code, 2 runs (7 to 28 atoms): 10 to 18 s each on 16 vCPUs (AMD EPYC, Intel Xeon).", "HSE06 band edges of a bulk crystal in our DFT code (28 atoms): 10 s on 60 vCPUs (AMD EPYC).", "HSE06 band edges of a bulk crystal in our DFT code (7 atoms): 31 s on 16 vCPUs (AMD EPYC).", "r²SCAN+rVV10 relaxation of a slab in our DFT code, 3 runs (98 to 238 atoms): 64 to 2,386 s each on 16 vCPUs (Intel Xeon).", "r²SCAN+rVV10 single point of a slab in our DFT code, 3 runs (98 to 238 atoms): 59 to 381 s each on 16 vCPUs (Intel Xeon).", "HSE06 band edges of Tl₂BeF₄, at listed points and over the zone, in our DFT code (28 atoms): 35 s on 16 vCPUs (AMD EPYC).", "HSE06 band edges of Tl₂BeF₄ over the zone, without and with spin–orbit coupling, each started from r²SCAN, in our DFT code (28 atoms): 505 s on 16 vCPUs (Intel Xeon).", "HSE06 band edges of GeSb₂Te₄, at listed points and over the zone, in our DFT code (7 atoms): 35 s on 16 vCPUs (Intel Xeon).", "HSE06 band edges of GeSb₂Te₄ over the zone, without and with spin–orbit coupling, each started from r²SCAN, in our DFT code (7 atoms): 131 s on 16 vCPUs (Intel Xeon)."]}